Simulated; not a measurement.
{"formula": "V2Te9", "space_group": "C2/c", "property": "phonon spectrum", "method": {"name": "harmonic phonons by finite displacements in r²SCAN+rVV10", "program": "The DFT code for the forces and phonopy 4.13 for the interpolation, with our own scripts for the force constants and sums", "known_error": "In our tests of r²SCAN on magnetic insulators, mostly with a U, the highest optical frequency at Γ, without any longitudinal shift, was typically 1% from the measured one and at worst 35% (17 crystals), and the entropy, which lacks the spins' part, up to 22% too low (4)."}, "notes": ["The force constants are from frozen waves at 6 distinct wavevectors, on a superlattice that is at least 17 Å across.", "The sums over the modes are given whether or not the crystal survives to each temperature, and leave out anharmonicity, thermal expansion and the spins' part.", "An instability between the calculated wavevectors could be missed, as could a weak one to a uniform strain.", "The Debye temperature is that of a Debye spectrum with the same mean frequency, and can lie far from the usual one, which rests on the sound waves.", "The dispersion's lines are in the reciprocal axes of the conventional cell, and run from Γ up to the wave that doubles the primitive cell. A point with * is interpolated, which is least sure for the lowest branches, and can make a real mode imaginary. Without the LO–TO splitting, its longitudinal modes may be too low at ζ = 0, and any interpolated point is less sure.", "Wavevectors q are in the reciprocal axes of the conventional cell.", "The values leave out spin–orbit coupling.", "The remaining notes are on the crystal's structure and ground state.", "Without a U, the gap in r²SCAN+rVV10 of a compound with moments on an open d shell can be several times too narrow.", "r²SCAN+rVV10 can choose the wrong magnetic order, or give one to a crystal that really has none."], "caution": "Some of these results are doubtful; see the notes after them.", "structure": {"cell": {"a": 11.591, "b": 13.479, "c": 8.926, "beta": 93.46}, "sites": [["V", "8f", 0.1244, 0.2348, 0.4126], ["Te", "4e", 0, 0.086, 0.25], ["Te", "8f", 0.0648, 0.1515, 0.9484], ["Te", "8f", 0.1009, 0.3202, 0.1185], ["Te", "8f", 0.1637, 0.3362, 0.684], ["Te", "8f", 0.2469, 0.4163, 0.4386]], "relaxed_in": "r²SCAN+rVV10", "starting_structure": "a guess, made by putting other elements into another crystal's structure, and relaxing or resizing it with learned potentials"}, "values": {"has_imaginary_modes": false, "highest_frequency_cm-1": 260, "optical_frequencies_at_gamma_cm-1": [23, 30, 33, 33, 37, 44, 44, 53, 59, 63, 64, 64, 68, 71, 71, 72, 73, 76, 83, 83, 84, 84, 85, 86, 87, 89, 89, 90, 92, 92, 92, 92, 96, 100, 100, 101, 103, 106, 112, 113, 117, 124, 125, 177, 179, 180, 181, 204, 204, 205, 206, 230, 232, 233, 236, 243, 246, 246, 252, 253, 254, 259, 260], "frequencies_at_zone_boundary_cm-1": {"q = (1, 0, 0)": [13, 16, 24, 31, 34, 35, 37, 38, 42, 43, 54, 60, 63, 64, 65, 68, 70, 72, 75, 76, 76, 81, 82, 83, 83, 86, 86, 86, 87, 89, 89, 90, 91, 92, 93, 95, 98, 101, 103, 104, 107, 111, 114, 115, 124, 125, 178, 179, 180, 181, 204, 205, 206, 206, 228, 232, 234, 236, 243, 246, 246, 252, 252, 253, 257, 260], "q = (1/2, 1/2, 0)": [18, 21, 21, 28, 30, 32, 38, 41, 42, 43, 53, 54, 61, 63, 65, 66, 72, 72, 73, 75, 79, 80, 81, 82, 83, 83, 85, 85, 88, 90, 91, 91, 91, 93, 94, 95, 99, 99, 104, 105, 108, 109, 113, 116, 124, 125, 177, 177, 182, 182, 205, 205, 206, 206, 230, 230, 235, 236, 244, 245, 250, 250, 253, 253, 258, 259], "q = (0, 0, 1/2)": [22, 22, 23, 23, 31, 31, 41, 41, 46, 46, 54, 54, 63, 63, 65, 65, 73, 73, 75, 75, 79, 79, 83, 83, 84, 84, 88, 88, 89, 89, 92, 92, 92, 92, 98, 98, 99, 99, 104, 104, 112, 112, 115, 115, 123, 123, 178, 178, 181, 181, 205, 205, 205, 205, 229, 229, 235, 235, 244, 244, 250, 250, 254, 254, 259, 259], "q = (1/2, 1/2, 1/2)": [22, 23, 26, 31, 34, 36, 38, 42, 43, 45, 51, 59, 61, 63, 65, 68, 71, 73, 74, 75, 77, 80, 81, 83, 85, 85, 86, 89, 89, 90, 91, 91, 92, 94, 95, 96, 100, 100, 103, 104, 112, 112, 115, 116, 123, 124, 177, 178, 181, 183, 204, 204, 206, 208, 228, 231, 232, 236, 245, 246, 248, 250, 252, 254, 258, 259], "q = (1, 0, 1/2)": [25, 25, 28, 28, 32, 32, 37, 37, 49, 49, 56, 56, 64, 64, 66, 66, 74, 74, 76, 76, 80, 80, 82, 82, 84, 84, 88, 88, 88, 88, 92, 92, 94, 94, 96, 96, 98, 98, 102, 102, 112, 112, 115, 115, 123, 123, 179, 179, 180, 180, 205, 205, 206, 206, 229, 229, 234, 234, 244, 244, 250, 250, 252, 252, 259, 259]}, "dispersion_cm-1": {"(ζ, 0, 0)": {"ζ = 0": [0, 0, 0, 23, 30, 33, 33, 37, 44, 44, 53, 59, 63, 64, 64, 68, 71, 71, 72, 73, 76, 83, 83, 84, 84, 85, 86, 87, 89, 89, 90, 92, 92, 92, 92, 96, 100, 100, 101, 103, 106, 112, 113, 117, 124, 125, 177, 179, 180, 181, 204, 205, 205, 206, 230, 232, 233, 236, 243, 246, 246, 252, 253, 254, 259, 260], "ζ = 1/2*": [19, 20, 22, 30, 30, 32, 38, 39, 41, 43, 53, 53, 62, 62, 65, 66, 72, 73, 74, 74, 79, 80, 82, 82, 83, 84, 85, 86, 89, 90, 91, 91, 91, 93, 94, 95, 98, 100, 104, 105, 108, 109, 113, 116, 125, 125, 176, 178, 182, 182, 205, 205, 205, 206, 230, 231, 235, 235, 245, 245, 250, 250, 253, 253, 258, 259], "ζ = 1": [13, 16, 24, 31, 34, 35, 37, 38, 42, 43, 54, 60, 63, 64, 65, 68, 70, 72, 75, 76, 76, 81, 82, 83, 83, 86, 86, 86, 87, 89, 89, 90, 91, 92, 93, 95, 98, 101, 103, 104, 107, 111, 114, 115, 124, 125, 178, 179, 180, 181, 204, 205, 206, 206, 228, 232, 234, 236, 243, 246, 246, 252, 252, 253, 257, 260]}, "(0, ζ, 0)": {"ζ = 0": [0, 0, 0, 23, 30, 33, 33, 37, 44, 44, 53, 59, 63, 64, 64, 68, 71, 71, 72, 73, 76, 83, 83, 84, 84, 85, 86, 87, 89, 89, 90, 92, 92, 92, 92, 96, 100, 100, 101, 103, 106, 112, 113, 117, 124, 125, 177, 179, 180, 181, 204, 205, 205, 206, 230, 232, 233, 236, 243, 246, 246, 252, 253, 254, 259, 260], "ζ = 1/2*": [8, 13, 24, 24, 31, 33, 35, 37, 43, 43, 54, 59, 63, 64, 65, 68, 70, 72, 74, 74, 76, 82, 82, 84, 84, 85, 85, 86, 88, 90, 90, 91, 91, 92, 92, 96, 99, 101, 101, 104, 107, 112, 113, 116, 124, 125, 177, 179, 180, 181, 204, 205, 206, 206, 229, 232, 234, 236, 243, 246, 246, 252, 253, 253, 258, 260], "ζ = 1": [13, 16, 24, 31, 34, 35, 37, 38, 42, 43, 54, 60, 63, 64, 65, 68, 70, 72, 75, 76, 76, 81, 82, 83, 83, 86, 86, 86, 87, 89, 89, 90, 91, 92, 93, 95, 98, 101, 103, 104, 107, 111, 114, 115, 124, 125, 178, 179, 180, 181, 204, 205, 206, 206, 228, 232, 234, 236, 243, 246, 246, 252, 252, 253, 257, 260]}, "(0, 0, ζ)": {"ζ = 0": [0, 0, 0, 23, 30, 33, 33, 37, 44, 44, 53, 59, 63, 64, 64, 68, 71, 71, 72, 73, 76, 83, 83, 84, 84, 85, 86, 87, 89, 89, 90, 92, 92, 92, 92, 96, 100, 100, 101, 103, 106, 112, 113, 117, 124, 125, 177, 179, 180, 181, 204, 205, 205, 206, 230, 232, 233, 236, 243, 246, 246, 252, 253, 254, 259, 260], "ζ = 1/4*": [9, 13, 24, 25, 28, 32, 37, 41, 42, 48, 49, 57, 62, 64, 65, 68, 70, 73, 74, 74, 78, 80, 82, 83, 84, 85, 87, 88, 88, 90, 90, 91, 92, 93, 95, 96, 99, 101, 101, 104, 109, 112, 114, 115, 124, 125, 177, 179, 180, 181, 204, 205, 205, 206, 229, 230, 234, 236, 243, 245, 248, 252, 253, 254, 259, 259], "ζ = 1/2": [22, 22, 23, 23, 31, 31, 41, 41, 46, 46, 54, 54, 63, 63, 65, 65, 73, 73, 75, 75, 79, 79, 83, 83, 84, 84, 88, 88, 89, 89, 92, 92, 92, 92, 98, 98, 99, 99, 104, 104, 112, 112, 115, 115, 123, 123, 178, 178, 181, 181, 205, 205, 205, 205, 229, 229, 235, 235, 244, 244, 250, 250, 254, 254, 259, 259]}}, "density_of_states": {"bin_width_cm-1": 20, "percent_of_modes": [2, 10, 7, 14, 25, 10, 3, 0, 3, 3, 6, 6, 12, 0]}, "mean_frequency_cm-1": 121, "mean_frequency_by_element_cm-1": {"V": 226, "Te": 97}, "debye_temperature_of_the_mean_frequency_K": 231, "widest_gap_cm-1": 51, "branch_groups": [{"branches": 46, "range_cm-1": [0, 125], "kinetic_energy_percent": {"Te": 98}}, {"branches": 4, "range_cm-1": [176, 183], "kinetic_energy_percent": {"Te": 95}}, {"branches": 4, "range_cm-1": [203, 208], "kinetic_energy_percent": {"Te": 79, "V": 21}}, {"branches": 4, "range_cm-1": [228, 236], "kinetic_energy_percent": {"V": 79, "Te": 21}}, {"branches": 8, "range_cm-1": [243, 260], "kinetic_energy_percent": {"V": 86, "Te": 14}}], "zero_point_energy_meV_per_atom": 22.4, "vibrational_free_energy_meV_per_atom": {"50 K": 21, "100 K": 13, "200 K": -16, "298 K": -56, "600 K": -224, "1000 K": -506}, "vibrational_entropy_J_per_K_mol_atoms": {"50 K": 9.0, "100 K": 19.9, "200 K": 34.7, "298 K": 44.1, "600 K": 61.2, "1000 K": 73.9}, "isochoric_heat_capacity_J_per_K_mol_atoms": {"50 K": 12.3, "100 K": 19.0, "200 K": 23.0, "298 K": 24.0, "600 K": 24.7, "1000 K": 24.9}, "isochoric_specific_heat_at_298_K_J_per_g_K": 0.211, "mean_on_site_force_constant_N_per_m": {"V": 162, "Te": 93}, "rms_displacement_along_one_axis_at_298_K_Å": {"V": 0.117, "Te": 0.142}, "rms_displacement_along_one_axis_at_0_K_Å": {"V": 0.044, "Te": 0.044}, "rms_displacement_by_axis_at_298_K_Å": {"V": {"a": 0.112, "b": 0.121, "c": 0.117}, "Te": {"a": 0.141, "b": 0.148, "c": 0.139}}}, "ground_state": {"method": "r²SCAN+rVV10", "program": "dft", "energy_above_hull_meV_per_atom": 89, "magnetic_order": "antiferromagnetic"}, "notes_on_the_results": {"notes": ["No Born charges could be had, so the LO–TO splitting is left out near Γ, and the top of each band of modes may be too low. So may the highest frequency, and any gap between the bands may be too wide or not be real.", "The zone's boundary is listed only where a wave doubles the cell. The softest mode there has 92% of its kinetic energy on Te, and moves the atoms mostly along c.", "The forces are those of its calculated antiferromagnetic order at 0 K."]}, "run_times": {"this_property": ["r²SCAN+rVV10 single point, 52 runs (44 atoms, 48 k-points, spin-polarised): 2.5 to 8.4 min each on 16 vCPUs, summing to 4.7 h.", "r²SCAN+rVV10 single point, 100 runs (88 atoms, 24 k-points, spin-polarised): 5.3 to 9.1 min each on 32 vCPUs (AMD EPYC), summing to 12 h.", "PBEsol+U single point, 5 runs (44 atoms, spin-polarised): from 17 s (8 k-points) to 64 s (48 k-points) on 16 vCPUs (AMD EPYC), summing to 2.5 min.", "PBEsol+U search for the lowest filling of the orbitals (44 atoms, 2 k-points, spin-polarised, light settings): 59 s on 4 vCPUs (AMD EPYC).", "PBEsol+U relaxation, 2 runs (44 atoms, spin-polarised): 71 s (16 k-points, 9 steps) and 99 s (36 k-points, 7 steps) on 16 vCPUs (AMD EPYC).", "PBEsol+U single point with band energies, 4 runs (44 atoms, 36 k-points, spin-polarised): from 82 s (bands at 15 k-points) to 3.2 min (bands at 65 k-points) on 16 vCPUs (AMD EPYC), summing to 10 min.", "phonopy, phonon spectrum and thermal properties from given force constants (22 atoms): 2 s on 4 vCPUs (AMD EPYC).", "phonopy, phonon density of states from given force constants (22 atoms): 2 s on 4 vCPUs (AMD EPYC).", "phonopy, phonon dispersion from given force constants (22 atoms): 2 s on 4 vCPUs (AMD EPYC).", "Together these used 453 vCPU-hours."]}}